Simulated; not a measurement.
{"material": "amorphous Si₄₉Sr₄₂Al₉ oxide", "family": "silicate, aluminate and oxynitride glasses", "design": {"Al": 9, "Mg": 0, "Sr": 42, "La": 0, "Y": 0, "Sc": 0, "Ta": 0, "Ti": 0, "nitrogen": 0}, "nominal_atomic_percent": {"Si": 19.33, "Sr": 16.57, "Al": 3.55, "O": 60.55}, "method": "One small cell of this glass, which a learned potential quenched from the melt. r²SCAN in the DFT code relaxed the atoms without spin, in a cell whose volume the potential had set, and HSE06 was run on the result. A gap lies between a cell's highest filled and lowest empty levels at Γ, so tail and defect states count. The formation energy is from the elements' crystals and O₂ and N₂ molecules, with no correction. The quench is many orders of magnitude faster than any real melt's, and the glass has no hydrogen or pores, so a deposited film may be denser or lighter. This composition may crystallise or unmix when it is really melted.", "check_against_measurements": "None of these values has been checked against measurements.", "atoms_in_the_cell": {"Al": 2, "O": 49, "Si": 16, "Sr": 14}, "shows_crystalline_order": false, "formation_energy_ev_per_atom": -3.138, "r2scan_gap_ev": 4.105, "hse06_gap_ev": 5.162, "relaxation": {"converged": true, "steps": 6, "energy_change_ev": -0.085, "largest_force_left_ev_per_angstrom": 0.027}, "structure_from_the_learned_potential": {"cubic_cell_side_angstrom": 10.704, "positions_angstrom": {"Al": [[0.03, 8.706, 6.981], [3.096, 5.188, 0.373]], "O": [[3.132, 9.655, 6.545], [6.319, 3.319, 7.698], [5.699, 9.276, 6.129], [7.286, 3.284, 3.616], [4.458, 4.346, 10.403], [1.389, 2.594, 3.602], [1.747, 1.998, 9.789], [10.095, 8.059, 2.782], [9.243, 7.957, 6.522], [4.585, 1.069, 6.655], [7.104, 6.44, 6.614], [9.565, 0.235, 5.299], [0.036, 2.087, 6.702], [9.555, 5.258, 6.265], [6.715, 0.721, 3.974], [7.984, 3.479, 0.496], [9.189, 1.626, 2.906], [9.179, 1.091, 0.1], [5.424, 8.308, 2.591], [2.789, 3.441, 6.898], [6.071, 6.955, 0.319], [2.329, 10.027, 9.707], [6.906, 1.717, 9.594], [2.221, 5.955, 7.122], [6.839, 1.545, 1.57], [4.11, 3.032, 3.376], [2.624, 10.277, 4.033], [8.729, 3.504, 8.726], [10.355, 4.519, 10.466], [4.74, 10.035, 8.578], [10.205, 5.425, 3.143], [8.273, 6.853, 4.382], [4.596, 5.204, 6.106], [8.103, 6.416, 1.81], [3.126, 7.687, 4.613], [4.348, 8.94, 0.287], [2.052, 5.807, 9.761], [0.94, 8.908, 5.495], [2.443, 4.782, 4.58], [10.272, 10.287, 7.704], [1.148, 0.324, 1.089], [3.713, 6.568, 1.37], [8.412, 8.358, 10.597], [0.848, 7.846, 8.311], [2.332, 4.408, 1.866], [7.957, 5.767, 9.941], [3.76, 1.013, 0.464], [8.23, 1.359, 7.281], [3.488, 7.734, 8.779]], "Si": [[2.526, 9.067, 5.125], [7.799, 1.818, 0.269], [2.258, 0.728, 10.682], [3.718, 9.194, 9.515], [3.039, 4.861, 6.167], [8.827, 4.402, 10.112], [7.735, 7.03, 0.328], [9.735, 0.833, 6.769], [2.107, 6.85, 8.507], [7.545, 2.468, 8.246], [4.659, 10.189, 6.915], [9.225, 6.702, 3.008], [2.608, 3.628, 3.322], [4.894, 7.695, 1.217], [8.6, 6.515, 6.055], [7.594, 1.761, 3.103]], "Sr": [[0.167, 10.408, 3.292], [2.207, 1.39, 5.779], [4.633, 0.103, 2.503], [10.283, 9.718, 10.17], [0.691, 3.815, 8.311], [9.822, 3.53, 4.626], [7.766, 9.471, 4.993], [5.444, 7.117, 4.874], [5.863, 4.194, 1.748], [0.198, 2.674, 1.262], [5.751, 5.696, 8.397], [5.64, 2.87, 5.41], [4.301, 2.265, 9.026], [1.623, 6.674, 3.037]]}}, "structure_relaxed_by_dft": {"cubic_cell_side_angstrom": 10.704, "positions_angstrom": {"Al": [[0.017, 8.68, 6.975], [3.121, 5.195, 0.37]], "O": [[3.103, 9.658, 6.55], [6.312, 3.301, 7.686], [5.672, 9.273, 6.093], [7.298, 3.266, 3.616], [4.476, 4.344, 10.407], [1.422, 2.592, 3.598], [1.746, 2.011, 9.803], [10.093, 8.041, 2.804], [9.224, 7.954, 6.514], [4.578, 1.059, 6.646], [7.098, 6.431, 6.615], [9.572, 0.261, 5.295], [0.048, 2.089, 6.739], [9.563, 5.257, 6.255], [6.718, 0.714, 3.964], [8.018, 3.48, 0.514], [9.194, 1.603, 2.898], [9.211, 1.122, 0.064], [5.404, 8.316, 2.585], [2.777, 3.448, 6.874], [6.075, 6.968, 0.319], [2.332, 10.055, 9.696], [6.915, 1.74, 9.602], [2.227, 5.968, 7.111], [6.861, 1.537, 1.558], [4.13, 3.078, 3.397], [2.601, 10.259, 4.036], [8.714, 3.534, 8.733], [10.358, 4.52, 10.463], [4.744, 10.009, 8.556], [10.189, 5.409, 3.133], [8.261, 6.845, 4.384], [4.592, 5.205, 6.095], [8.091, 6.415, 1.828], [3.136, 7.685, 4.629], [4.341, 8.944, 0.272], [2.071, 5.779, 9.74], [0.925, 8.873, 5.486], [2.435, 4.806, 4.569], [10.285, 10.278, 7.7], [1.134, 0.318, 1.089], [3.714, 6.592, 1.351], [8.426, 8.362, 10.641], [0.817, 7.814, 8.32], [2.343, 4.414, 1.859], [7.967, 5.778, 9.962], [3.742, 1.034, 0.489], [8.245, 1.379, 7.288], [3.451, 7.742, 8.785]], "Si": [[2.506, 9.051, 5.132], [7.825, 1.822, 0.264], [2.246, 0.739, 10.692], [3.704, 9.202, 9.501], [3.031, 4.87, 6.154], [8.836, 4.415, 10.123], [7.737, 7.034, 0.352], [9.748, 0.83, 6.777], [2.093, 6.842, 8.502], [7.55, 2.483, 8.255], [4.64, 10.175, 6.899], [9.22, 6.689, 3.022], [2.621, 3.644, 3.318], [4.898, 7.713, 1.203], [8.599, 6.507, 6.058], [7.606, 1.747, 3.1]], "Sr": [[0.159, 10.39, 3.267], [2.204, 1.379, 5.786], [4.63, 0.083, 2.516], [10.253, 9.739, 10.134], [0.682, 3.811, 8.328], [9.831, 3.531, 4.635], [7.772, 9.485, 5.019], [5.443, 7.117, 4.872], [5.896, 4.172, 1.738], [0.186, 2.689, 1.28], [5.785, 5.672, 8.389], [5.65, 2.855, 5.403], [4.321, 2.252, 9.049], [1.592, 6.684, 3.058]]}}, "run_times": ["a learned potential's quench at 7 K/ps in LAMMPS, 4 melts to a run, 4 runs (398 atoms): 3,507 to 3,582 s each on 4 vCPUs (AMD EPYC).", "a learned potential's quench of 6 small cells in LAMMPS (79 atoms): 247 s on 4 vCPUs (AMD EPYC).", "r²SCAN relaxation, 6 runs (79 to 81 atoms): 28 to 71 s each on 16 vCPUs (AMD EPYC, Intel Xeon).", "r²SCAN single point, 6 runs (79 to 81 atoms): 12 to 20 s each on 16 vCPUs (Intel Xeon).", "HSE06 single point, 6 runs (79 to 81 atoms): 19 to 35 s each on 16 vCPUs (AMD EPYC, Intel Xeon)."]}